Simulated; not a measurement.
{"series": "Reactions with PH3 in the gas: oxidative addition, by its P–H", "what_changes": "the precursor, which may be a fragment of one or the product of its earlier exchanges, and may never have been made", "about": "These values are gathered from the members' own records, and the series may have further members that aren't given here. A pair of members is compared in the methods that have both. The methods disagree on it if two put it in opposite orders, each by more than any stated margin, and it's otherwise too close to tell if one is within that margin. Signs are counted likewise. A percentage is null where the mean size is within the margin. Agreement between methods doesn't show that they're right.", "quantities": [{"quantity": "the reaction's enthalpy at 298 K, in kJ/mol", "methods_and_checks": ["Single points in def2-TZVPD in PySCF, on ωB97X-D3(BJ) structures (or in a few cases ωB97X-V's) that the learned potential OrbMol-v2 proposed, with harmonic thermal terms. Each is one reaction of free molecules in the gas, which was listed by rule, and the pair may react faster in another way. Against measurements on small molecules, ωB97M-V missed three of our five marks. Its reaction enthalpies are off by 7 kJ/mol on average (8%) in 27 cases with no transition metal, which passed, and by 20 (24%) in 14 with one, which missed. Its 16 rates of abstraction are off threefold on average, which passed. Its 12 other rates are off twentyfold, and their changes between like cases by 106%, which missed. The worst are its only two of transition metals: Ti(NMe2)4 with NH3 is ten million times too slow, for no known reason, and Fe(CO)4 with H2, which changes spin, 20,000 times too fast. Its 20 activation energies are off by 7 kJ/mol (42%), which missed. In that order CCSD(T), which lacks that Ti case, is off by 6%, 16%, elevenfold, eightfold and 21%. Four more cases have no calculated rate. Nearly all the rates are of silanes and germanes, and none is of Mo, W, Ru, Rh or Ir, nor of an exchange between centres, a silylation, an addition to an oxo or a transfer of O."], "members": [{"note": "Its own record has doubts.", "ωB97M-V": -200.3, "PW6B95-D3(BJ)": -195.9, "PBE0-D3(BJ)": -211.5, "r²SCAN-D4": -216.7}, {"note": "Its own record has doubts.", "ωB97M-V": -21.7, "PW6B95-D3(BJ)": -6.7, "PBE0-D3(BJ)": -19.1, "r²SCAN-D4": -22.0}, {"note": "Its own record has doubts.", "ωB97M-V": -21.6, "PW6B95-D3(BJ)": -5.7, "PBE0-D3(BJ)": -15.7, "r²SCAN-D4": -10.5}, {"note": "Its own record has doubts.", "ωB97M-V": 46.3, "PW6B95-D3(BJ)": 51.0, "PBE0-D3(BJ)": 37.7, "r²SCAN-D4": 21.4}, {"note": "Its own record has doubts.", "ωB97M-V": 42.5, "PW6B95-D3(BJ)": 47.8, "PBE0-D3(BJ)": 38.0, "r²SCAN-D4": 38.3}, {"note": "Its own record has doubts.", "ωB97M-V": -83.3, "PW6B95-D3(BJ)": -81.8, "PBE0-D3(BJ)": -92.0, "r²SCAN-D4": -93.4}, {"note": "Its own record has doubts.", "ωB97M-V": 66.7, "PW6B95-D3(BJ)": 82.4, "PBE0-D3(BJ)": 79.4, "r²SCAN-D4": 84.4}, {"note": "Its own record has doubts.", "ωB97M-V": -113.0, "PW6B95-D3(BJ)": -116.7, "PBE0-D3(BJ)": -130.9, "r²SCAN-D4": -147.9}, {"note": "Its own record has doubts.", "ωB97M-V": 19.6, "PW6B95-D3(BJ)": 28.1, "PBE0-D3(BJ)": 19.6, "r²SCAN-D4": 11.0}, {"note": "Its own record has doubts.", "ωB97M-V": -122.6, "PW6B95-D3(BJ)": -120.5, "PBE0-D3(BJ)": -135.9, "r²SCAN-D4": -151.0}, {"note": "Its own record has doubts.", "ωB97M-V": 19.6, "PW6B95-D3(BJ)": 30.4, "PBE0-D3(BJ)": 17.6, "r²SCAN-D4": 10.6}, {"note": "Its own record has doubts.", "ωB97M-V": -167.7, "PW6B95-D3(BJ)": -181.1, "PBE0-D3(BJ)": -196.3, "r²SCAN-D4": -239.2}, {"note": "Its own record has doubts.", "ωB97M-V": -168.7, "PW6B95-D3(BJ)": -164.9, "PBE0-D3(BJ)": -181.0, "r²SCAN-D4": -193.2}, {"note": "Its own record has doubts.", "ωB97M-V": -119.7, "PW6B95-D3(BJ)": -121.0, "PBE0-D3(BJ)": -136.8, "r²SCAN-D4": -151.7}, {"note": "Its own record has doubts.", "ωB97M-V": 10.2, "PW6B95-D3(BJ)": 19.4, "PBE0-D3(BJ)": 7.9, "r²SCAN-D4": 0.5}, {"note": "Its own record has doubts.", "ωB97M-V": -165.2, "PW6B95-D3(BJ)": -179.3, "PBE0-D3(BJ)": -194.3, "r²SCAN-D4": -238.7}, {"note": "Its own record has doubts.", "ωB97M-V": -119.8, "PW6B95-D3(BJ)": -121.4, "PBE0-D3(BJ)": -136.4, "r²SCAN-D4": -151.3}, {"note": "Its own record has doubts.", "ωB97M-V": -121.9, "PW6B95-D3(BJ)": -135.8, "PBE0-D3(BJ)": -144.6, "r²SCAN-D4": -180.9}, {"note": "Its own record has doubts.", "ωB97M-V": -49.9, "PW6B95-D3(BJ)": -44.2, "PBE0-D3(BJ)": -50.7, "r²SCAN-D4": -51.4}, {"note": "Its own record has doubts.", "ωB97M-V": -127.0, "PW6B95-D3(BJ)": -139.5, "PBE0-D3(BJ)": -148.2, "r²SCAN-D4": -184.7}, {"note": "Its own record has doubts.", "ωB97M-V": -25.5, "PW6B95-D3(BJ)": -29.4, "PBE0-D3(BJ)": -42.5, "r²SCAN-D4": -55.4}, {"note": "Its own record has doubts.", "ωB97M-V": -157.3, "PW6B95-D3(BJ)": -173.4, "PBE0-D3(BJ)": -188.2, "r²SCAN-D4": -234.3}, {"note": "Its own record has doubts.", "ωB97M-V": -165.2, "PW6B95-D3(BJ)": -161.3, "PBE0-D3(BJ)": -177.8, "r²SCAN-D4": -192.7}, {"note": "Its own record has doubts.", "ωB97M-V": -18.9, "PW6B95-D3(BJ)": -5.0, "PBE0-D3(BJ)": -19.6, "r²SCAN-D4": -30.0}, {"note": "Its own record has doubts.", "ωB97M-V": -35.4, "PW6B95-D3(BJ)": -30.5, "PBE0-D3(BJ)": -42.2, "r²SCAN-D4": -46.9}, {"note": "Its own record has doubts.", "ωB97M-V": -197.6, "PW6B95-D3(BJ)": -206.2, "PBE0-D3(BJ)": -217.0, "r²SCAN-D4": -250.8}, {"note": "Its own record has doubts.", "ωB97M-V": -168.4, "PW6B95-D3(BJ)": -156.4, "PBE0-D3(BJ)": -168.9, "r²SCAN-D4": -174.0}, {"note": "Its own record has doubts.", "ωB97M-V": -128.5, "PW6B95-D3(BJ)": -103.0, "PBE0-D3(BJ)": -116.0, "r²SCAN-D4": -114.3}, {"note": "Its own record has doubts.", "ωB97M-V": -205.6, "PW6B95-D3(BJ)": -214.9, "PBE0-D3(BJ)": -224.9, "r²SCAN-D4": -256.8}, {"note": "Its own record has doubts.", "ωB97M-V": -77.6, "PW6B95-D3(BJ)": -68.0, "PBE0-D3(BJ)": -78.8, "r²SCAN-D4": -76.0}, {"note": "Its own record has doubts.", "ωB97M-V": -211.6, "PW6B95-D3(BJ)": -219.8, "PBE0-D3(BJ)": -231.0, "r²SCAN-D4": -262.4}, {"note": "Its own record has doubts.", "ωB97M-V": -81.1, "PW6B95-D3(BJ)": -69.2, "PBE0-D3(BJ)": -80.6, "r²SCAN-D4": -78.7}, {"note": "Its own record has doubts.", "ωB97M-V": -133.2, "PW6B95-D3(BJ)": -146.5, "PBE0-D3(BJ)": -143.2, "r²SCAN-D4": -135.3}, {"note": "Its own record has doubts.", "ωB97M-V": -60.5, "PW6B95-D3(BJ)": -37.3, "PBE0-D3(BJ)": -45.7, "r²SCAN-D4": -33.6}, {"note": "Its own record has doubts.", "ωB97M-V": -161.0, "PW6B95-D3(BJ)": -175.3, "PBE0-D3(BJ)": -172.4, "r²SCAN-D4": -165.7}]}, {"quantity": "the enthalpy of the fastest path's highest saddle over the free reactants at 298 K, in kJ/mol", "methods_and_checks": ["Single points in def2-TZVPD in PySCF, on ωB97X-D3(BJ) structures (or in a few cases ωB97X-V's) that the learned potential OrbMol-v2 proposed, with harmonic thermal terms. Each is one reaction of free molecules in the gas, which was listed by rule, and the pair may react faster in another way. Against measurements on small molecules, ωB97M-V missed three of our five marks. Its reaction enthalpies are off by 7 kJ/mol on average (8%) in 27 cases with no transition metal, which passed, and by 20 (24%) in 14 with one, which missed. Its 16 rates of abstraction are off threefold on average, which passed. Its 12 other rates are off twentyfold, and their changes between like cases by 106%, which missed. The worst are its only two of transition metals: Ti(NMe2)4 with NH3 is ten million times too slow, for no known reason, and Fe(CO)4 with H2, which changes spin, 20,000 times too fast. Its 20 activation energies are off by 7 kJ/mol (42%), which missed. In that order CCSD(T), which lacks that Ti case, is off by 6%, 16%, elevenfold, eightfold and 21%. Four more cases have no calculated rate. Nearly all the rates are of silanes and germanes, and none is of Mo, W, Ru, Rh or Ir, nor of an exchange between centres, a silylation, an addition to an oxo or a transfer of O."], "members": [{"member": "Ir(acac)(CO)2 + PH3 → IrH(acac)(PH2)(CO)2 (acac is acetylacetonate, C5H7O2)", "note": "Its own record has doubts.", "ωB97M-V": 84.3, "PW6B95-D3(BJ)": 89.5, "PBE0-D3(BJ)": 77.1, "r²SCAN-D4": 74.2}, {"member": "Mo(CO)5 + PH3 → MoH(PH2)(CO)5", "note": "Its own record has doubts.", "ωB97M-V": -6.3, "PW6B95-D3(BJ)": 8.6, "PBE0-D3(BJ)": -0.1, "r²SCAN-D4": 5.2}, {"member": "Ni(CO)3 + PH3 → NiH(PH2)(CO)3", "note": "Its own record has doubts.", "ωB97M-V": 117.4, "PW6B95-D3(BJ)": 113.6, "PBE0-D3(BJ)": 98.8, "r²SCAN-D4": 91.4}, {"member": "Pt(CH3)2(cod) + PH3 → PtH(CH3)2(PH2)(cod) (cod is 1,5-cyclooctadiene, C8H12)", "note": "Its own record has doubts.", "ωB97M-V": 88.8, "PW6B95-D3(BJ)": 90.8, "PBE0-D3(BJ)": 75.7, "r²SCAN-D4": 77.0}, {"member": "PtCl2(CO) + PH3 → PtH(PH2)Cl2(CO)", "note": "Its own record has doubts.", "ωB97M-V": -74.1, "PW6B95-D3(BJ)": -74.3, "PBE0-D3(BJ)": -82.2, "r²SCAN-D4": -82.0}, {"member": "PtCl2(CO)2 + PH3 → PtH(PH2)Cl2(CO)2", "note": "Its own record has doubts.", "ωB97M-V": 135.3, "PW6B95-D3(BJ)": 139.6, "PBE0-D3(BJ)": 129.2, "r²SCAN-D4": 128.5}, {"member": "Rh(C2H4)2(acac) + PH3 → RhH(C2H4)2(acac)(PH2) (acac is acetylacetonate, C5H7O2)", "note": "Its own record has doubts.", "ωB97M-V": 55.6, "PW6B95-D3(BJ)": 59.3, "PBE0-D3(BJ)": 46.6, "r²SCAN-D4": 33.7}, {"member": "Rh(CH2CHCH2)(CO)2 + PH3 → RhH(CH2CHCH2)(PH2)(CO)2", "note": "Its own record has doubts.", "ωB97M-V": 39.0, "PW6B95-D3(BJ)": 43.6, "PBE0-D3(BJ)": 32.8, "r²SCAN-D4": 29.2}, {"member": "Rh(Me-amd)(CO)2 + PH3 → RhH(Me-amd)(PH2)(CO)2 (Me-amd is N,N'-dimethylacetamidinate, C4H9N2)", "note": "Its own record has doubts.", "ωB97M-V": 64.1, "PW6B95-D3(BJ)": 65.8, "PBE0-D3(BJ)": 54.4, "r²SCAN-D4": 47.3}, {"member": "RhCl(CO) + PH3 → RhH(PH2)Cl(CO) (RhCl(CO) as a triplet)", "note": "Its own record has doubts.", "ωB97M-V": -63.9, "PW6B95-D3(BJ)": -77.9, "PBE0-D3(BJ)": -82.4, "r²SCAN-D4": -101.4}, {"member": "RhCl(CO)2 + PH3 → RhH(PH2)Cl(CO)2", "note": "Its own record has doubts.", "ωB97M-V": -39.5, "PW6B95-D3(BJ)": -35.4, "PBE0-D3(BJ)": -44.0, "r²SCAN-D4": -54.1}, {"member": "RhCl3 + PH3 → RhH(PH2)Cl3", "note": "Its own record has doubts.", "ωB97M-V": -14.6, "PW6B95-D3(BJ)": -28.4, "PBE0-D3(BJ)": -43.2, "r²SCAN-D4": -60.5}, {"member": "RhH(CO)3 + PH3 → RhH2(PH2)(CO)3", "note": "Its own record has doubts.", "ωB97M-V": 5.3, "PW6B95-D3(BJ)": 13.6, "PBE0-D3(BJ)": -2.3, "r²SCAN-D4": -11.3}, {"member": "Ru(C2H5)Cp(CO) + PH3 → RuH(C2H5)(PH2)Cp(CO) (Cp is cyclopentadienyl, C5H5)", "note": "Its own record has doubts.", "ωB97M-V": 5.3, "PW6B95-D3(BJ)": 3.1, "PBE0-D3(BJ)": -3.4, "r²SCAN-D4": -5.9}, {"member": "Ru(chd)(CO)2 + PH3 → RuH(PH2)(chd)(CO)2 (chd is 1,3-cyclohexadiene, C6H8)", "note": "Its own record has doubts.", "ωB97M-V": -57.1, "PW6B95-D3(BJ)": -44.8, "PBE0-D3(BJ)": -58.4, "r²SCAN-D4": -55.4}, {"member": "Ru(dmbd)(CO)2 + PH3 → RuH(dmbd)(PH2)(CO)2 (dmbd is 2,3-dimethylbutadiene, C6H10)", "note": "Its own record has doubts.", "ωB97M-V": -45.8, "PW6B95-D3(BJ)": -34.8, "PBE0-D3(BJ)": -48.8, "r²SCAN-D4": -47.3}], "agreement": {"margin": 4.0, "all methods": {"on_each_member's_sign": {"agree": 13, "disagree": 3}, "on_each_pair's_order": {"agree": 110, "disagree": 8, "too_close_to_tell": 2}}, "PW6B95-D3(BJ) against ωB97M-V": {"on_each_member's_sign": {"agree": 14, "disagree": 1, "too_close_to_tell": 1}, "on_each_pair's_order": {"agree": 115, "disagree": 1, "too_close_to_tell": 4}, "mean_difference": 2.38, "mean_absolute_difference_as_percent_of_the_mean_size": 11.8, "mean_absolute_difference_in_changes_between_members_as_percent_of_their_mean_size": 11.5}, "PBE0-D3(BJ) against ωB97M-V": {"on_each_member's_sign": {"agree": 13, "disagree": 0, "too_close_to_tell": 3}, "on_each_pair's_order": {"agree": 114, "disagree": 0, "too_close_to_tell": 6}, "mean_difference": -9.0, "mean_absolute_difference_as_percent_of_the_mean_size": 17.4, "mean_absolute_difference_in_changes_between_members_as_percent_of_their_mean_size": 11.0}, "r²SCAN-D4 against ωB97M-V": {"on_each_member's_sign": {"agree": 13, "disagree": 3}, "on_each_pair's_order": {"agree": 110, "disagree": 7, "too_close_to_tell": 3}, "mean_difference": -14.1, "mean_absolute_difference_as_percent_of_the_mean_size": 28.1, "mean_absolute_difference_in_changes_between_members_as_percent_of_their_mean_size": 19.9}}}]}